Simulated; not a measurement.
{"formula": "BaPtZnSn2", "space_group": "P4/nmm", "property": "pair of antisites", "of": {"defect": "Pt and Zn on each other's sites", "charge": 0}, "method": {"name": "r²SCAN supercell, relaxed in a fixed cell", "program": "dft", "known_error": "It wasn't checked against measurement; in our tests larger cells changed it by up to 0.52 eV, and may change it by more where the two atoms aren't neighbours or leave their sites."}, "notes": ["Two nearby atoms of unlike elements, from among Ba, Pt, Sn and Zn, were exchanged in a supercell of 50 atoms that repeats every 10.6 Å, and all atoms were relaxed in the fixed cell.", "An element's sites are numbered in the order in which the structure lists them.", "The values leave out spin–orbit coupling."], "structure": {"origin_choice": 2, "cell": {"a": 4.729, "c": 11.114}, "sites": [["Ba", "2c", 0.25, 0.25, 0.2479], ["Pt", "2c", 0.25, 0.25, 0.6196], ["Zn", "2a", 0.75, 0.25, 0], ["Sn", "2b", 0.75, 0.25, 0.5], ["Sn", "2c", 0.25, 0.25, 0.8629]], "relaxed_in": "r²SCAN", "starting_structure": "a guess, made by putting other elements into another crystal's structure, and relaxing or resizing it with learned potentials"}, "values": {"energy_to_exchange_two_nearby_atoms_eV": 0.55}, "ground_state": {"method": "r²SCAN", "program": "dft", "energy_above_hull_meV_per_atom": 0, "magnetic_order": "none"}, "notes_on_the_results": {"notes": ["The cheapest pair that stays exchanged is Pt–Zn (4.84 Å), whose exchange takes 0.55 eV.", "The mean distance to the atoms that were nearest to each site goes from 2.71 to 2.82 Å with Zn on Pt's site (5 Sn) and from 2.81 to 2.74 Å with Pt on Zn's site (4 Sn).", "A learned potential (PET-OMat) gave DFT its first guesses, and found no other low minimum by pushing the atoms around this pair, leaving aside any in which it goes back. Also relaxed: Sn1–Zn (5.56 Å), 0.08 eV higher; Pt–Sn2 (2.70 Å), 0.12 eV higher; Sn2–Zn (2.81 Å), 0.18 eV higher; Ba–Zn (5.96 Å), 2.64 eV higher. Part of that comparison is only on the relaxation's coarser k-points. Ba–Zn (3.63 Å) and Ba–Pt (3.65 Å) don't count, since on relaxing one of the two atoms goes back to its own site. Further pairs were relaxed only with that potential, which puts Pt–Sn1 (2.71 Å), Ba–Sn2 (3.56 Å) and Ba–Sn1 (3.67 Å) higher, though it can misrank them, but can't rule out Ba–Pt (4.13 Å)."]}, "run_times": {"this_property": ["The learned potential PET-OMat, relaxations of a supercell with an antisite pair, 2 runs (50 atoms): 46 s (10 defect positions) and 48 s (1 defect position) on 16 vCPUs (Intel Xeon).", "r²SCAN relaxation in a fixed cell, 10 runs (50 atoms, 18 k-points): from 51 s (5 steps) to 3.0 min (20 steps) on 16 vCPUs, summing to 15 min.", "r²SCAN single point, 21 runs: from 45 s (10 atoms, 600 k-points) to 5.5 min (50 atoms, 120 k-points) on 16 vCPUs, summing to 44 min.", "r²SCAN single point (10 atoms, 90 k-points): 20 s on 4 vCPUs (Intel Xeon).", "Together these used 16 vCPU-hours.", "Its runs, timed or not, include those on the perfect crystal."]}}